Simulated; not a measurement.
{"formula": "SrSc5Al3", "space_group": "P6_3/mcm", "property": "plasma frequency and Fermi velocity", "method": {"name": "r²SCAN", "program": "The DFT code and BoltzTraP2 26.3.1", "known_error": "In our tests on 28 metals, its plasma frequencies missed the measured ones by 13% in the median and were mostly too high, most of all in the magnets Fe and FeSn, at 1.7 and 2.6 times the measured."}, "notes": ["BoltzTraP2 interpolated the bands from 1911 irreducible k-points. The sums over the Fermi surface are at 300 K, without spin–orbit coupling. The plasma frequency is Drude's, unscreened. All electrons are taken to have one mean free path λ, which isn't calculated. Correlations that make electrons heavier are left out.", "These are the figures of the magnetic order that is given, and can change much with that order."], "caution": "The crystal's structure or ground state is in some doubt; see the notes after the results.", "structure": {"cell": {"a": 8.689, "c": 6.354}, "sites": [["Sc", "4d", "1/3", "2/3", 0], ["Sc", "6g", 0.3381, 0, 0.25], ["Sr", "2b", 0, 0, 0], ["Al", "6g", 0.6567, 0, 0.25]], "relaxed_in": "r²SCAN", "starting_structure": "a guess, made by putting other elements into a known structure and scaling its cell"}, "values": {"plasma_frequency_eV": 2.14, "rms_fermi_velocity_1e5_m_per_s": 2.21, "resistivity_times_mean_free_path_1e-16_ohm_m2": 26.6, "lowest_plasma_frequency_eV": 1.79, "highest_plasma_frequency_eV": 2.71, "resistivity_times_mean_free_path_along_best_axis_1e-16_ohm_m2": 15.6, "resistivity_times_mean_free_path_along_worst_axis_1e-16_ohm_m2": 41.0, "spin_polarisation_of_current_percent": 13}, "ground_state": {"method": "r²SCAN", "program": "dft", "energy_above_hull_meV_per_atom": 148, "magnetic_order": "ferromagnetic", "kind_of_order_is_decided_in_this_method": false}, "notes_on_the_results": {"notes": ["The plasma frequency is 1.79 eV in the ab plane and 2.71 along c, with a root mean square of 2.14.", "The resistivity times λ is 41.0 × 10⁻¹⁶ Ω m² in the ab plane and 15.6 along c, with a harmonic mean of 26.6.", "The mean plasma frequency is 1.61 eV for the majority spin and 1.41 eV for the minority spin, which add in squares. In these sums the two spins have 0.64 and 0.19 states per eV and atom, with root-mean-square velocities of 1.90 and 3.05 × 10⁵ m/s. With one relaxation time, the current's spin polarisation is 13%, in favour of the majority spin.", "The remaining notes are on the crystal's structure and ground state.", "The magnetic order is undecided, since the lowest states are too close to rank with confidence. DFT often gives a metal weak moments that the real one lacks, so this one's may not be real."]}, "run_times": {"this_property": ["r²SCAN single point with band energies, 14 runs (18 atoms, 288 k-points, spin-polarised): from 31 s (bands at 30 k-points) to 1.9 min (bands at 637 k-points) on 16 vCPUs (AMD EPYC), summing to 17 min.", "BoltzTraP2, band interpolation and Boltzmann transport, 6 runs (18 atoms, 24 bands): from 4 s (128 irreducible k-points) to 52 s (1,911 irreducible k-points) on 4 vCPUs (AMD EPYC), summing to 88 s.", "Together these used 4.7 vCPU-hours."]}}